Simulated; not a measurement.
{"subject": "Segregation of O to the Σ17 (530)[001] symmetric tilt boundary of W (bcc)", "series": ["Guests at the Σ17 (530)[001] symmetric tilt boundary of W (bcc), in which the guest changes", "O at the grain boundaries of W (bcc), in which the boundary changes", "O at the Σ17 (530)[001] symmetric tilt boundary of bcc metals, in which the host changes"], "method": "Plane-wave PAW r²SCAN, at a cutoff of 540 eV, with no spin–orbit coupling, zero-point energy or entropy. The periodic cell has 144 sites and one guest for every 0.88 nm² of the boundary, 9.5 Å from its images. Its size is fixed, and its second boundary, whose atoms are held, is 13.3 Å away. The learned potential PET-MAD proposed forms at the boundary from 62 starts. r²SCAN relaxed 7 of those forms, mostly the likeliest to be lowest. The perfect crystal, in a cell of 128 sites, was searched likewise. The starts had the guest both on sites and in holes, and an atom that it replaces goes to the perfect crystal. A guest beside a vacancy wasn't tried, and a large one may lie lower there. Relaxations ran to 0.015 eV/Å, looser than the program's default, on 4 k-points with a Gaussian smearing of 0.25 eV. Each energy is a single point on 25 k-points, at a smearing of 0.15 eV, with a search for lower electronic states, extrapolated to no smearing. In those the program solves a few k-points and interpolates to the rest, which isn't its default, and the search's trials take a coarser mesh. The other cells' meshes are about as dense. The other methods are such single points on r²SCAN's lowest structures, scaled to their own volume of W: PBEsol (510 eV, lengths × 0.9952) and RPBE (510 eV, lengths × 1.0091). Neighbours are an element's atoms up to 1.25 times as far as its nearest. A segregation energy is a form's energy less that of the guest's lowest form in the perfect crystal, so a negative one means that the boundary binds it. Whether the guest would dissolve or precipitate isn't tested.", "known_errors": "In our tests on 14 cases in metals, twice the area moved the lowest segregation energy by 0.04 eV on average (6% of the mean size, and at most 0.20 eV), and the change in the work of separation by 0.05 eV on average (5% of the mean size, and at most 0.39 eV). Harder searches on other potentials found a form over 0.05 eV lower, in the bulk or at the boundary, in none of 40 random cases, and on the faces in 1 of 40.", "lab_check": "This sort missed its lab check, of segregation energies in metals. Differences between guests' enthalpies in one metal were off by 0.43 eV, or 139% of their measured size. The median of three of our higher-energy boundaries stood for a polycrystal. Ours is the lowest site's energy at 0 K, while a measurement is made hot, and averages over many sites.", "clean_boundary": {"method": "r²SCAN", "crystal": "bcc", "sigma": 17, "disorientation_deg": 28.07, "energy_J_m2": 2.791, "excess_volume_A": 0.29, "work_of_separation_J_m2": 5.08, "roomiest_hole_radius_A": 2.07, "roomiest_hole_radius_in_the_bulk_A": 1.77, "repeat_in_coincidence_cells": 1, "found_by": "A search of 1,990 trials on interatomic potentials, ranked by the learned PET-MAD, varied the grains' slide, the boundary's number of atoms and its repeat, at the crystal's composition. r²SCAN relaxed the lowest candidates, and this is the lowest of those that ended soundly, or the simplest that ties with it. Another form lies within 3% of its energy."}, "in_the_perfect_crystal": [{"form": "interstitial", "r²SCAN": {"nearest_site_of_the_clean_cell_A": 1.76, "guest_to_neighbours_A": {"W": [1.95, 1.95, 1.96, 1.96]}, "guest_Voronoi_volume_A3": 10.2, "largest_move_of_the_host_A": 0.19, "guest_Bader_charge_e": -1.31}}, {"form": "in place of W", "r²SCAN": {"site_without_the_guest": {"neighbours": "14 W at a mean 2.92 Å", "Voronoi_volume_A3": 15.9}, "guest_off_that_site_A": 1.28, "guest_to_neighbours_A": {"W": [2.05, 2.21, 2.21, 2.21, 2.21]}, "guest_Voronoi_volume_A3": 13.7, "largest_move_of_the_host_A": 0.16, "guest_Bader_charge_e": -1.23, "above_the_lowest_eV": 0.28}}], "at_the_boundary": [{"form": "interstitial, 1.1 Å from the plane", "such_places_per_nm2": 6.83, "r²SCAN": {"nearest_site_of_the_clean_cell_A": 1.5, "guest_to_neighbours_A": {"W": [2.04, 2.07, 2.09, 2.12, 2.51]}, "guest_Voronoi_volume_A3": 12.4, "largest_move_of_the_host_A": 0.77, "guest_Bader_charge_e": -1.27, "segregation_energy_eV": -2.97}}, {"form": "interstitial, 1.0 Å from the plane", "such_places_per_nm2": 6.83, "r²SCAN": {"nearest_site_of_the_clean_cell_A": 1.91, "guest_to_neighbours_A": {"W": [2.01, 2.11, 2.14, 2.17, 2.2]}, "guest_Voronoi_volume_A3": 11.3, "largest_move_of_the_host_A": 0.22, "guest_Bader_charge_e": -1.29, "segregation_energy_eV": -2.95}}, {"form": "interstitial, 0.7 Å from the plane", "such_places_per_nm2": 6.83, "r²SCAN": {"nearest_site_of_the_clean_cell_A": 1.73, "guest_to_neighbours_A": {"W": [2.06, 2.07, 2.1, 2.15, 2.21]}, "guest_Voronoi_volume_A3": 11.4, "largest_move_of_the_host_A": 0.35, "guest_Bader_charge_e": -1.28, "segregation_energy_eV": -2.88}}, {"form": "interstitial, on the plane", "such_places_per_nm2": 6.83, "r²SCAN": {"nearest_site_of_the_clean_cell_A": 1.85, "guest_to_neighbours_A": {"W": [2.01, 2.08, 2.15, 2.17, 2.25]}, "guest_Voronoi_volume_A3": 11.4, "largest_move_of_the_host_A": 0.2, "guest_Bader_charge_e": -1.28, "segregation_energy_eV": -2.87}}, {"form": "interstitial, 1.8 Å from the plane", "such_places_per_nm2": 6.83, "r²SCAN": {"nearest_site_of_the_clean_cell_A": 1.33, "guest_to_neighbours_A": {"W": [2.06, 2.07, 2.12, 2.15, 2.17]}, "guest_Voronoi_volume_A3": 11.2, "largest_move_of_the_host_A": 0.79, "guest_Bader_charge_e": -1.29, "segregation_energy_eV": -2.77}}, {"form": "interstitial, 0.3 Å from the plane", "such_places_per_nm2": 6.83, "r²SCAN": {"nearest_site_of_the_clean_cell_A": 1.76, "guest_to_neighbours_A": {"W": [2.06, 2.07, 2.09, 2.17, 2.32]}, "guest_Voronoi_volume_A3": 11.8, "largest_move_of_the_host_A": 0.31, "guest_Bader_charge_e": -1.27, "segregation_energy_eV": -2.76}}], "lowest_form": {"segregation_energy_eV": {"r²SCAN": -2.97, "PBEsol": -2.82, "RPBE": -2.75}, "agreement": "The methods agree on the sign. In r²SCAN, PBEsol and RPBE the boundary binds the guest. They span 0.22 eV, or 7% of the largest."}, "cohesion": {"method": "The cell is parted at the weakest cut that was found for the clean boundary (others may be as weak) by 13 Å of vacuum, with a dipole correction, and relaxed. The change in the work of separation is the guest's energy on the faces less that in its lowest form at the boundary (Rice and Wang's measure), so a positive one strengthens it and a negative one embrittles it. This is ideal brittle parting, with no plasticity, and it matters only as far as the guest gathers there. r²SCAN relaxed 4 of the potential's forms on the faces.", "lab_check": "This sort passed its lab check, of the sign of a guest's effect on cohesion in metals. Most of those measurements are loose, and the size of the change is unchecked.", "with_the_guest_in_its_lowest_form_on_or_just_under_either_face": {"form": "0.6 Å beyond the outermost plane of a face, with one W site left empty 2.8 Å away", "r²SCAN": {"site_without_the_guest": {"neighbours": "8 W at a mean 2.87 Å"}, "guest_off_that_site_A": 2.76, "guest_to_neighbours_A": {"W": [2.01, 2.01, 2.16]}, "largest_move_of_the_host_A": 0.06, "guest_Bader_charge_e": -1.2, "change_in_work_function_eV": -0.09, "segregation_energy_eV": -5.85}, "change_in_work_of_separation_eV_per_guest": {"r²SCAN": -2.88, "PBEsol": -2.72, "RPBE": -2.89}, "at_this_coverage": {"r²SCAN": {"J_m2": -0.53, "percent_of_the_clean_work": -10.3}}, "agreement": "The methods agree on the sign. In r²SCAN, PBEsol and RPBE it lowers the work of separation of the boundary. They span 0.17 eV, or 6% of the largest."}, "with_the_guest_left_where_that_cut_finds_it": {"form": "added, 0.6 Å beyond the outermost plane of a face", "r²SCAN": {"guest_to_neighbours_A": {"W": [2.04, 2.05, 2.08]}, "largest_move_of_the_host_A": 0.44, "guest_Bader_charge_e": -1.19, "change_in_work_function_eV": -0.07, "segregation_energy_eV": -5.32}, "change_in_work_of_separation_eV_per_guest": {"r²SCAN": -2.35, "PBEsol": -2.23, "RPBE": -2.38}, "at_this_coverage": {"r²SCAN": {"J_m2": -0.43, "percent_of_the_clean_work": -8.4}}, "agreement": "The methods agree on the sign. In r²SCAN, PBEsol and RPBE it lowers the work of this parting, which isn't the easiest. They span 0.15 eV, or 6% of the largest."}}, "structure": {"about": "The lowest form at the boundary, relaxed in r²SCAN, in Å, from the guest outwards. The boundary is normal to z.", "cell": [[9.507, 0.0, 0.0], [4.753, 9.239, 0.0], [0.0, 0.0, 26.667]], "atoms": "O 0.00 0.00 0.00; W 2.03 -0.18 0.13; W 0.07 2.01 0.51; W -1.80 -0.34 1.00; W 0.31 0.32 -2.07; W 0.53 -2.40 -0.53; W -0.36 0.06 3.20; W -0.73 -2.68 1.65; W -1.30 2.55 -1.59; W -1.19 -1.85 -2.65; W -2.82 0.32 -2.03; W 1.90 2.52 -1.58; W -2.65 -2.41 -0.56; W -3.04 2.07 0.52; W 1.27 2.21 2.70; W 1.99 -1.84 -2.64; W 2.42 -2.50 1.65; W 3.30 2.09 0.52; W -1.88 2.25 2.74; W 3.51 0.32 -2.07; W 2.81 0.04 3.03; W 1.06 -2.12 3.76; W -1.22 0.87 -4.23; W -4.52 -0.16 0.24; W -3.56 0.07 3.13; W 1.96 0.87 -4.25; W -2.10 -2.11 3.73; W -1.12 -4.57 -0.90; W 0.37 3.05 -3.70; W -0.65 4.45 1.88; W -3.88 -2.55 1.63; W 0.38 -1.29 -4.79; W 2.03 -4.53 -0.88; W 0.40 -4.03 -3.15; W 2.48 4.45 1.78; W -4.35 -1.84 -2.62; W 1.17 0.59 5.34; W -2.81 3.06 -3.71; W -0.41 2.80 4.81; W 4.46 2.23 2.72; W -2.79 -1.30 -4.79; W -2.00 0.59 5.33; W -2.78 -4.03 -3.15; W 5.06 2.52 -1.58; W 3.54 3.05 -3.70; W -0.49 -4.32 4.22; W 3.55 -1.30 -4.79; W -0.45 -1.58 5.89; W 2.75 2.79 4.78; W -5.79 -2.41 -0.52; W -4.29 -4.60 -0.87; W -1.20 -3.48 -5.31; W 0.36 1.41 -6.40; W 1.96 -3.48 -5.31; W 2.72 -1.58 5.87; W 5.13 0.87 -4.23; W -5.27 -2.11 3.74; W 4.33 0.58 5.32; W -1.22 3.60 -5.88; W -3.65 -4.30 4.19; W -3.62 -1.57 5.88; W -1.20 -0.75 -6.95; W -2.80 1.42 -6.40; W 1.95 3.59 -5.88; W 1.97 -0.75 -6.96; W 3.54 1.42 -6.40; W 5.70 4.45 1.88; W 1.14 -3.75 6.41; W -0.43 1.14 7.49; W -2.03 -3.75 6.40; W -4.37 -3.48 -5.31; W 1.16 3.32 6.96; W -5.94 -4.02 -3.14; W -2.01 3.32 6.96; W 0.38 -2.93 -7.48; W 2.74 1.14 7.48; W 5.92 2.79 4.81; W 1.14 -1.03 8.05; W -4.37 -0.75 -6.95; W -2.03 -1.03 8.05; W -3.60 1.14 7.49; W -2.79 -2.93 -7.48; W 5.12 3.60 -5.88; W 4.32 3.32 6.96; W -1.24 1.95 -8.56; W 1.93 1.94 -8.56; W 0.35 4.15 -8.03; W -5.20 -3.75 6.40; W -6.83 -4.30 4.20; W -0.44 -3.21 8.57; W 0.43 -0.20 -9.16; W 2.73 -3.21 8.57; W -2.74 -0.20 -9.16; W -5.19 -1.03 8.05; W 3.52 4.14 -8.03; W 3.59 -0.20 -9.15; W -3.61 -3.21 8.57; W 1.17 1.69 9.65; W -0.42 3.87 9.13; W -1.14 -2.40 -9.60; W -5.95 -2.93 -7.48; W -2.00 1.69 9.65; W 2.03 -2.40 -9.60; W 5.10 1.94 -8.56; W -0.45 -0.47 10.21; W 2.75 3.87 9.13; W 2.72 -0.47 10.21; W 4.34 1.69 9.65; W -4.31 -2.40 -9.60; W -3.62 -0.47 10.21; W 0.22 2.51 -10.63; W 1.13 -2.68 10.73; W -2.04 -2.67 10.73; W 6.69 4.15 -8.03; W 0.28 -4.56 -10.28; W -2.95 2.51 -10.63; W 3.39 2.51 -10.63; W -0.97 0.25 -11.50; W 5.92 3.87 9.13; W -2.89 -4.56 -10.28; W 2.20 0.25 -11.50; W 0.66 -1.98 -11.70; W -0.35 2.22 11.77; W -2.51 -1.98 -11.70; W 1.21 4.42 11.33; W -5.21 -2.68 10.73; W -4.14 0.25 -11.50; W 2.82 2.22 11.77; W -1.96 4.42 11.33; W -3.52 2.22 11.77; W 1.07 0.06 12.46; W -2.10 0.06 12.46; W -6.06 -4.56 -10.28; W 4.38 4.42 11.33; W -0.57 -2.11 12.80; W 1.45 2.64 -12.79; W -5.68 -1.98 -11.70; W 4.24 0.06 12.46; W -1.72 2.64 -12.79; W 2.60 -2.11 12.80; W -3.74 -2.11 12.80; W 1.41 -4.37 -12.99; W -1.76 -4.37 -12.99; W 4.62 2.64 -12.79; W -4.93 -4.37 -12.99"}, "run_times": ["relaxations with the learned potential PET-MAD, which propose the guest's sites, 4 runs (128 to 144 atoms): 50 to 215 s each on 16 vCPUs (AMD EPYC, Intel Xeon).", "r²SCAN relaxation, 4 runs (128 to 129 atoms): 142 to 431 s each on 8 vCPUs (AMD EPYC).", "r²SCAN single point, with a search for lower electronic states, in the DFT code, 2 runs (128 to 144 atoms): 325 to 1,641 s each on 16 vCPUs (AMD EPYC, Intel Xeon 6975P-C).", "r²SCAN single point, with a search for lower electronic states, in the DFT code, 2 runs (128 to 129 atoms): 34 to 43 s each on one H200.", "PBEsol stresses of the perfect crystal, for its lattice, in the DFT code (1 atoms): 4 s on 16 vCPUs (AMD EPYC).", "PBEsol single point, with a search for lower electronic states, in the DFT code, 2 runs (128 to 129 atoms): 16 to 17 s each on one H200.", "RPBE stresses of the perfect crystal, for its lattice, in the DFT code (1 atoms): 5 s on 16 vCPUs (AMD EPYC).", "RPBE single point, with a search for lower electronic states, in the DFT code, 2 runs (128 to 129 atoms): 18 to 27 s each on one H200.", "r²SCAN relaxation, 11 runs (144 to 145 atoms): 276 to 619 s each on 16 vCPUs (AMD EPYC, AMD EPYC 9755, Intel Xeon).", "r²SCAN single point, with a search for lower electronic states, in the DFT code, 9 runs (144 to 145 atoms): 62 to 112 s each on one H100.", "PBEsol single point, with a search for lower electronic states, in the DFT code, 5 runs (144 to 145 atoms): 30 to 53 s each on one H100.", "RPBE single point, with a search for lower electronic states, in the DFT code, 5 runs (144 to 145 atoms): 28 to 42 s each on one H100.", "r²SCAN relaxation, 7 runs (143 to 145 atoms): 19 to 23 s each on one H100."]}